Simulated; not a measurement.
{"subject": "Segregation of Rh to the (10-12)[1-210] symmetric tilt boundary of Ru (hcp)", "series": ["Guests at the (10-12)[1-210] symmetric tilt boundary of Ru (hcp), in which the guest changes", "Rh at the grain boundaries of Ru (hcp), in which the boundary changes", "Rh at the (10-12)[1-210] symmetric tilt boundary of hcp metals, in which the host changes"], "method": "Plane-wave PAW r²SCAN, at a cutoff of 450 eV, with no spin–orbit coupling, zero-point energy or entropy. The periodic cell has 128 sites and one guest for every 0.69 nm² of the boundary, 8.3 Å from its images. Its size is fixed, and its second boundary, whose atoms are held, is 12.7 Å away. The learned potential PET-MAD proposed forms at the boundary from 21 starts. r²SCAN relaxed 6 of those forms, mostly the likeliest to be lowest. The perfect crystal, in a cell of 96 sites, was searched likewise. The starts had the guest both on sites and in holes, and an atom that it replaces goes to the perfect crystal. A guest beside a vacancy wasn't tried, and a large one may lie lower there. Relaxations ran to 0.015 eV/Å, looser than the program's default, on 6 k-points with a Gaussian smearing of 0.25 eV. Each energy is a single point on 36 k-points, at a smearing of 0.15 eV, with a search for lower electronic states, extrapolated to no smearing. In those the program solves a few k-points and interpolates to the rest, which isn't its default, and the search's trials take a coarser mesh. The other cells' meshes are about as dense. The other methods are such single points on r²SCAN's lowest structures, scaled to their own volume of Ru: PBEsol (360 eV, lengths × 0.9954) and RPBE (360 eV, lengths × 1.0116). Neighbours are an element's atoms up to 1.25 times as far as its nearest. A segregation energy is a form's energy less that of the guest's lowest form in the perfect crystal, so a negative one means that the boundary binds it. Whether the guest would dissolve or precipitate isn't tested.", "known_errors": "In our tests on 14 cases in metals, twice the area moved the lowest segregation energy by 0.04 eV on average (6% of the mean size, and at most 0.20 eV), and the change in the work of separation by 0.05 eV on average (5% of the mean size, and at most 0.39 eV). Harder searches on other potentials found a form over 0.05 eV lower, in the bulk or at the boundary, in none of 40 random cases, and on the faces in 1 of 40.", "lab_check": "This sort missed its lab check, of segregation energies in metals. Differences between guests' enthalpies in one metal were off by 0.43 eV, or 139% of their measured size. The median of three of our higher-energy boundaries stood for a polycrystal. Ours is the lowest site's energy at 0 K, while a measurement is made hot, and averages over many sites.", "clean_boundary": {"method": "r²SCAN", "crystal": "hcp", "disorientation_deg": 84.59, "energy_J_m2": 0.97, "excess_volume_A": 0.09, "work_of_separation_J_m2": 5.69, "roomiest_hole_radius_A": 1.89, "roomiest_hole_radius_in_the_bulk_A": 1.89, "repeat_in_coincidence_cells": 1, "found_by": "A search of 2,447 trials on interatomic potentials, ranked by the learned PET-MAD, varied the grains' slide, the boundary's number of atoms and its repeat, at the crystal's composition. r²SCAN relaxed the lowest candidates, and this is the lowest of those that ended soundly, or the simplest that ties with it."}, "in_the_perfect_crystal": [{"form": "in place of Ru", "r²SCAN": {"site_without_the_guest": {"neighbours": "12 Ru at a mean 2.67 Å", "Voronoi_volume_A3": 13.5}, "guest_to_neighbours_A": {"Ru": [2.65, 2.65, 2.65, 2.65, 2.65, 2.65, 2.71, 2.71, 2.71, 2.71, 2.71, 2.71]}, "guest_Voronoi_volume_A3": 13.6, "largest_move_of_the_host_A": 0.01, "guest_Bader_charge_e": -0.22}}], "at_the_boundary": [{"form": "in place of Ru, on the plane (the roomiest site)", "such_places_per_nm2": 5.84, "r²SCAN": {"site_without_the_guest": {"neighbours": "13 Ru at a mean 2.79 Å", "Voronoi_volume_A3": 14.8}, "guest_to_neighbours_A": {"Ru": [2.58, 2.7, 2.7, 2.7, 2.7, 2.71, 2.71, 2.92, 2.92, 2.92, 2.92, 2.94, 2.95]}, "guest_Voronoi_volume_A3": 14.9, "largest_move_of_the_host_A": 0.02, "guest_Bader_charge_e": -0.2, "segregation_energy_eV": -0.09}}, {"form": "in place of Ru, 3.4 Å from the plane", "such_places_per_nm2": 11.68, "r²SCAN": {"site_without_the_guest": {"neighbours": "12 Ru at a mean 2.68 Å", "Voronoi_volume_A3": 13.6}, "guest_to_neighbours_A": {"Ru": [2.64, 2.66, 2.66, 2.66, 2.68, 2.68, 2.71, 2.71, 2.72, 2.72, 2.72, 2.72]}, "guest_Voronoi_volume_A3": 13.8, "largest_move_of_the_host_A": 0.03, "guest_Bader_charge_e": -0.22, "segregation_energy_eV": -0.02}}, {"form": "in place of Ru, 1.3 Å from the plane", "such_places_per_nm2": 11.68, "r²SCAN": {"site_without_the_guest": {"neighbours": "12 Ru at a mean 2.68 Å", "Voronoi_volume_A3": 13.6}, "guest_to_neighbours_A": {"Ru": [2.64, 2.64, 2.64, 2.65, 2.65, 2.7, 2.7, 2.71, 2.71, 2.72, 2.72, 2.82]}, "guest_Voronoi_volume_A3": 13.8, "largest_move_of_the_host_A": 0.04, "guest_Bader_charge_e": -0.24, "segregation_energy_eV": -0.01}}, {"form": "in place of Ru, 1.9 Å from the plane", "such_places_per_nm2": 11.68, "r²SCAN": {"site_without_the_guest": {"neighbours": "12 Ru at a mean 2.69 Å", "Voronoi_volume_A3": 13.6}, "guest_to_neighbours_A": {"Ru": [2.55, 2.55, 2.6, 2.61, 2.61, 2.69, 2.69, 2.7, 2.7, 2.83, 2.93, 2.93]}, "guest_Voronoi_volume_A3": 13.8, "largest_move_of_the_host_A": 0.03, "guest_Bader_charge_e": -0.23, "segregation_energy_eV": 0.0}}, {"form": "in place of Ru, 2.9 Å from the plane", "such_places_per_nm2": 11.68, "r²SCAN": {"site_without_the_guest": {"neighbours": "12 Ru at a mean 2.68 Å", "Voronoi_volume_A3": 13.6}, "guest_to_neighbours_A": {"Ru": [2.61, 2.61, 2.65, 2.65, 2.65, 2.66, 2.66, 2.71, 2.71, 2.74, 2.74, 2.97]}, "guest_Voronoi_volume_A3": 13.8, "largest_move_of_the_host_A": 0.04, "guest_Bader_charge_e": -0.24, "segregation_energy_eV": 0.02}}, {"form": "in place of Ru, on the plane (the tightest site)", "such_places_per_nm2": 5.84, "r²SCAN": {"site_without_the_guest": {"neighbours": "11 Ru at a mean 2.61 Å", "Voronoi_volume_A3": 12.9}, "guest_to_neighbours_A": {"Ru": [2.55, 2.55, 2.55, 2.55, 2.61, 2.64, 2.64, 2.64, 2.64, 2.7, 2.7]}, "guest_Voronoi_volume_A3": 13.1, "largest_move_of_the_host_A": 0.02, "guest_Bader_charge_e": -0.25, "segregation_energy_eV": 0.02}}], "lowest_form": {"segregation_energy_eV": {"r²SCAN": -0.09, "PBEsol": -0.08, "RPBE": -0.09}, "agreement": "The methods agree on the sign. In r²SCAN, PBEsol and RPBE the boundary binds the guest. They span 0.01 eV, or 11% of the largest."}, "cohesion": {"method": "The cell is parted at the weakest cut that was found for the clean boundary (others may be as weak) by 13 Å of vacuum, with a dipole correction, and relaxed. The change in the work of separation is the guest's energy on the faces less that in its lowest form at the boundary (Rice and Wang's measure), so a positive one strengthens it and a negative one embrittles it. This is ideal brittle parting, with no plasticity, and it matters only as far as the guest gathers there. r²SCAN relaxed 4 of the potential's forms on the faces.", "lab_check": "This sort passed its lab check, of the sign of a guest's effect on cohesion in metals. Most of those measurements are loose, and the size of the change is unchecked.", "with_the_guest_in_its_lowest_form_on_or_just_under_either_face": {"form": "in place of Ru, in the outermost plane of a face", "r²SCAN": {"site_without_the_guest": {"neighbours": "7 Ru at a mean 2.60 Å"}, "guest_to_neighbours_A": {"Ru": [2.53, 2.63, 2.63, 2.64, 2.64, 2.71, 2.71]}, "largest_move_of_the_host_A": 0.04, "guest_Bader_charge_e": -0.26, "change_in_work_function_eV": 0.02, "segregation_energy_eV": -0.4}, "change_in_work_of_separation_eV_per_guest": {"r²SCAN": -0.31, "PBEsol": -0.32, "RPBE": -0.33}, "at_this_coverage": {"r²SCAN": {"J_m2": -0.07, "percent_of_the_clean_work": -1.3}}, "agreement": "The methods agree on the sign. In r²SCAN, PBEsol and RPBE it lowers the work of separation of the boundary. They span 0.02 eV, or 6% of the largest."}, "with_the_guest_left_where_that_cut_finds_it": {"form": "in place of Ru, 1.4 Å beneath the outermost plane of a face, though open to the vacuum", "r²SCAN": {"site_without_the_guest": {"neighbours": "10 Ru at a mean 2.66 Å", "Voronoi_volume_A3": 17.3}, "guest_to_neighbours_A": {"Ru": [2.63, 2.63, 2.66, 2.66, 2.67, 2.69, 2.71, 2.71, 2.72, 2.73]}, "largest_move_of_the_host_A": 0.03, "guest_Bader_charge_e": -0.23, "change_in_work_function_eV": 0.01, "segregation_energy_eV": -0.16}, "change_in_work_of_separation_eV_per_guest": {"r²SCAN": -0.07, "PBEsol": -0.08, "RPBE": -0.07}, "at_this_coverage": {"r²SCAN": {"J_m2": -0.02, "percent_of_the_clean_work": -0.3}}, "agreement": "The methods agree on the sign. In r²SCAN, PBEsol and RPBE it lowers the work of this parting, which isn't the easiest. They span 0.01 eV, or 12% of the largest."}}, "structure": {"about": "The lowest form at the boundary, relaxed in r²SCAN, in Å, from the guest outwards. The boundary is normal to z.", "cell": [[5.408, 6.333, 0.0], [-5.408, 6.333, 0.0], [0.0, 0.0, 25.388]], "atoms": "Rh 0.00 0.00 0.00; Ru 0.00 -2.58 0.00; Ru 1.36 1.93 -1.31; Ru -1.36 1.93 -1.32; Ru 1.35 1.92 1.32; Ru -1.36 1.92 1.32; Ru -2.71 0.02 0.00; Ru 2.71 0.02 0.00; Ru 1.35 -1.69 -1.95; Ru -1.35 -1.69 -1.95; Ru 1.35 -1.69 1.96; Ru -1.35 -1.69 1.96; Ru 0.00 0.31 -2.93; Ru 0.00 0.31 2.93; Ru 2.70 -2.57 0.00; Ru -2.70 -2.57 0.00; Ru 0.00 3.77 0.00; Ru 2.70 0.30 -2.92; Ru -2.70 0.30 -2.92; Ru 2.70 0.31 2.92; Ru -2.70 0.31 2.92; Ru 0.00 2.89 -3.45; Ru 0.00 2.89 3.45; Ru -1.35 -4.42 -1.31; Ru 1.35 -4.42 -1.31; Ru 1.35 -4.42 1.31; Ru -1.35 -4.42 1.31; Ru 0.00 -3.45 -3.44; Ru 0.00 -3.45 3.45; Ru 1.35 -1.46 -4.53; Ru -1.35 -1.46 -4.53; Ru 1.35 -1.45 4.54; Ru -1.35 -1.45 4.54; Ru 1.35 4.64 -1.95; Ru -1.36 4.64 -1.95; Ru 1.35 4.64 1.96; Ru -1.35 4.64 1.96; Ru 2.70 2.89 -3.44; Ru -2.71 2.89 -3.44; Ru 2.70 2.89 3.44; Ru -2.71 2.89 3.44; Ru 1.35 1.13 -5.02; Ru -1.35 1.13 -5.02; Ru 1.35 1.14 5.03; Ru -1.35 1.14 5.03; Ru 4.06 -1.45 -4.53; Ru -4.06 -1.46 -4.53; Ru 4.05 -1.45 4.53; Ru -4.06 -1.45 4.53; Ru 0.00 -6.31 0.00; Ru 4.05 1.13 -5.02; Ru -4.06 1.13 -5.02; Ru 4.05 1.14 5.03; Ru -4.06 1.14 5.03; Ru 0.00 -0.59 -6.62; Ru 0.00 -0.59 6.62; Ru 0.00 -6.03 -2.92; Ru 0.00 -6.03 2.92; Ru 0.00 3.15 -6.07; Ru 0.00 3.15 6.08; Ru 0.00 -3.19 -6.07; Ru 0.00 -3.19 6.08; Ru 2.70 -0.59 -6.62; Ru -2.71 -0.59 -6.62; Ru 2.70 -0.59 6.62; Ru -2.71 -0.59 6.62; Ru 2.70 3.15 -6.07; Ru -2.71 3.15 -6.07; Ru 2.70 3.15 6.08; Ru -2.71 3.15 6.08; Ru 1.35 1.43 -7.67; Ru -1.35 1.43 -7.67; Ru 1.35 1.43 7.67; Ru -1.35 1.43 7.67; Ru 1.35 -2.32 -8.16; Ru -1.36 -2.32 -8.16; Ru 1.35 -2.31 8.17; Ru -1.35 -2.31 8.17; Ru 0.00 5.75 -6.62; Ru 0.00 5.75 6.62; Ru 4.05 1.43 -7.67; Ru -4.06 1.43 -7.67; Ru 4.05 1.43 7.67; Ru -4.06 1.43 7.67; Ru 1.35 4.02 -8.16; Ru -1.35 4.02 -8.16; Ru 1.35 4.02 8.17; Ru -1.35 4.02 8.17; Ru 0.00 -0.32 -9.25; Ru 0.00 -0.32 9.25; Ru 2.70 -0.32 -9.25; Ru -2.71 -0.32 -9.25; Ru 2.70 -0.32 9.25; Ru -2.71 -0.32 9.25; Ru 0.00 2.26 -9.77; Ru 0.00 2.26 9.78; Ru 2.70 2.26 -9.77; Ru -2.71 2.26 -9.77; Ru 2.70 2.26 9.78; Ru -2.71 2.26 9.78; Ru 0.00 -4.08 -9.77; Ru 0.00 -4.08 9.77; Ru 1.35 -2.08 -10.74; Ru -1.35 -2.08 -10.74; Ru 1.35 -2.08 10.74; Ru -1.35 -2.08 10.74; Ru 0.00 6.01 -9.25; Ru 0.00 6.01 9.25; Ru 1.35 0.65 -11.38; Ru -1.35 0.65 -11.38; Ru 1.35 0.65 11.39; Ru -1.35 0.65 11.39; Ru 1.35 4.25 -10.74; Ru -1.35 4.25 -10.74; Ru 1.35 4.25 10.74; Ru -1.35 4.25 10.74; Ru 4.05 0.65 -11.38; Ru -4.06 0.65 -11.38; Ru 4.05 0.65 11.39; Ru -4.06 0.65 11.39; Ru 0.00 -1.20 -12.69; Ru 0.00 2.54 -12.69; Ru 2.70 -1.20 -12.69; Ru -2.71 -1.20 -12.69; Ru 2.70 2.54 -12.69; Ru -2.71 2.54 -12.69; Ru 0.00 -3.79 -12.69; Ru 0.00 5.13 -12.69"}, "run_times": ["relaxations with the learned potential PET-MAD, which propose the guest's sites, 3 runs (96 to 128 atoms): 84 to 144 s each on 16 vCPUs (AMD EPYC, Intel Xeon).", "r²SCAN relaxation, 13 runs (96 to 128 atoms): 79 to 644 s each on 8 vCPUs (AMD EPYC, AMD EPYC 9755, Intel Xeon).", "r²SCAN single point, with a search for lower electronic states, in the DFT code, 2 runs (96 atoms): 659 to 994 s each on 8 vCPUs (AMD EPYC, Intel Xeon 6975P-C).", "PBEsol stresses of the perfect crystal, for its lattice, in the DFT code (2 atoms): 13 s on 16 vCPUs (AMD EPYC).", "PBEsol single point, with a search for lower electronic states, in the DFT code, 2 runs (96 atoms): 295 to 384 s each on 8 vCPUs (AMD EPYC, AMD EPYC 9755).", "RPBE stresses of the perfect crystal, for its lattice, in the DFT code (2 atoms): 13 s on 16 vCPUs (AMD EPYC).", "RPBE single point, with a search for lower electronic states, in the DFT code, 2 runs (96 atoms): 255 to 527 s each on 8 vCPUs (AMD EPYC, AMD EPYC 9755).", "r²SCAN single point, with a search for lower electronic states, in the DFT code, 9 runs (128 atoms): 493 to 1,589 s each on 16 vCPUs (AMD EPYC, AMD EPYC 9755, Intel Xeon, Intel Xeon 6975P-C).", "PBEsol single point, with a search for lower electronic states, in the DFT code, 3 runs (128 atoms): 20 to 28 s each on one H100.", "PBEsol single point, with a search for lower electronic states, in the DFT code, 2 runs (128 atoms): 20 to 27 s each on one H200.", "RPBE single point, with a search for lower electronic states, in the DFT code, 3 runs (128 atoms): 20 to 35 s each on one H100.", "RPBE single point, with a search for lower electronic states, in the DFT code, 2 runs (128 atoms): 20 to 31 s each on one H200.", "r²SCAN relaxation, 5 runs (128 to 129 atoms): 227 to 515 s each on 16 vCPUs (AMD EPYC, AMD EPYC 9755, Intel Xeon).", "r²SCAN single point, with a search for lower electronic states, in the DFT code (128 atoms): 62 s on one H200."]}